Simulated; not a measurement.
{"material": "P-4m2 InGaP₂(100) [zincblende (110)] on I-42d CuAlSe₂(110)", "family": "junctions of semiconductors and insulators", "design": {"substrate": "CuAlSe2", "film": "InGaP2", "fit": 1}, "method": "One abrupt interface between two stoichiometric slabs in vacuum, at 0 K, with the film strained to the substrate. Indices are on the axes of each space group's standard setting. Each crystal was relaxed beforehand in r²SCAN+rVV10 in VASP. The learned potential PET-MAD ranked its faces and endings, and with D3 chose the arrangement, and but for magnetic metals and some other magnets set the film's thinning and inner displacements and each slab's far face, which DFT holds as they are. r²SCAN+rVV10 in our DFT code (PAW, 480 eV, dipole correction) relaxed up to 6 Å on each side of the interface, and the same atoms of each slab alone, for up to three pairs of endings. The values are those of the pair with the highest work of separation less the cost of its two cuts, which is the potential's less what the bare slabs gain in DFT. Band edges are those of the unstrained bulk crystals in HSE06, plus any spin–orbit shift from r²SCAN in VASP, lined up by the atoms' potentials in each slab's middle, and followed to the interface along any field there.", "check_against_measurements": {"summary": "The valence offsets were compared with published measurements on 103 pairs, whatever face was measured, and the conduction offsets on 40, many of them derived from measured gaps. They were 0.91 and 0.93 eV off (root mean square). Half of the valence offsets were within 0.38 eV, but 19 missed by over 1 eV, and the worst by 3.9 eV. Sorted afterwards, those with a face that is said to be made neutral by a partly filled plane, or with a warning of a field, did no better than predicting no change, and those with a gap of over 6 eV were about 1.2 eV off. The work and the dipole are unchecked. About a fifth of the library was added after this comparison: most of its magnets, ordered alloys and semimetals, every crystal of over 24 atoms, and those with Pr, Nd or a noble gas.", "properties": {"valence offset": {"bar": "missed, with a mean error in a change of 0.92 eV, against a bar of 0.35 and 1.76 for predicting no change", "least_change_taken_as_resolved": "0.95 eV"}, "conduction offset": {"bar": "missed, with a mean error in a change of 0.70 eV, against a bar of 0.35 and 1.42 for predicting no change", "least_change_taken_as_resolved": "0.95 eV"}}}, "known_limit": "Our DFT code often warns that a k-mesh, which is shifted off Γ, lacks the crystal's symmetry. For 107 bulk crystals with that warning, the HSE06 gaps were within 0.1 eV of VASP's. Its effect on the slabs is untested.", "warnings": ["Under this face, InGaP₂'s ordered cell has planes with unlike shares of In and Ga, where a random alloy's are alike. So its bare levels and the values belong to this ordering and ending, and needn't be the alloy's.", "InGaP₂ is a small ordered cell, which stands for a crystal whose mixed atoms are usually disordered. Its gap and band edges may differ from a random one's by a few tenths of an eV.", "Nothing tests how far the two crystals would react in time, or whether this interface could be grown. Other faces, endings or oxygen contents can give very different values."], "substrate": {"formula": "CuAlSe2", "space_group": "I-42d", "lattice_lengths_A": [5.575, 5.575, 11.013], "face": "(110)", "cells_in_the_ending": 1, "outer_planes_before_relaxing": "CuAlSe₂, CuAlSe₂ at 2.0 Å", "on_the_relaxed_bare_face": "each element's outermost atom lies at a depth of 0.0 Å for Se, 1.0 Å for Cu and 1.0 Å for Al", "hse06_gap_eV": 2.31, "r2scan_rvv10_gap_without_spin_orbit_coupling_eV": 1.52, "spin_orbit_coupling_included": true, "bare_ionisation_energy_eV": 5.98, "bare_electron_affinity_eV": 3.67}, "film": {"formula": "InGaP2", "space_group": "P-4m2", "lattice_lengths_A": [3.985, 3.985, 5.709], "face": "(100)", "cells_in_the_ending": 1, "outer_planes_before_relaxing": "GaP, InP at 2.0 Å", "on_the_relaxed_bare_face": "each element's outermost atom lies at a depth of 0.0 Å for P, 0.7 Å for Ga and 2.2 Å for In", "note": "The lattice lengths are the unstrained crystal's, and the bare levels the strained film's.", "hse06_gap_eV": 1.78, "r2scan_rvv10_gap_without_spin_orbit_coupling_eV": 1.39, "spin_orbit_coupling_included": true, "bare_ionisation_energy_eV": 5.71, "bare_electron_affinity_eV": 3.93}, "fit": "2 cells of InGaP₂(100) on 1 of CuAlSe₂(110), with [01-1] along [1-11], in 43.4 Å² and 96 atoms; the film is strained by −1.1% and −3.5% in the plane and +2.0% along its normal", "values": {"valence_offset_eV": 0.3, "conduction_offset_eV": -0.23, "work_of_separation_J_per_m2": 1.5, "shortest_distance_across_A": 2.2, "interface_dipole_eV": 0.03, "alignment": "straddling (type I), with the lower conduction edge in InGaP₂ and the higher valence edge in InGaP₂"}, "standard_errors": {"interface_dipole_eV": 0.19}, "definitions": {"valence_offset_eV": "The film's valence edge less the substrate's.", "conduction_offset_eV": "The film's conduction edge less the substrate's.", "work_of_separation_J_per_m2": "The energy to part the interface into two relaxed slabs, with the film still strained.", "shortest_distance_across_A": "The shortest distance between an atom of the substrate and one of the film.", "interface_dipole_eV": "How far joining raises the film's levels against the substrate's, from where a common vacuum level puts them.", "standard_errors": "Rough allowances for tied endings, a field in a slab, charge in r²SCAN's bands or a semimetal's gap on the k-mesh. They aren't statistical, and leave out the method's own error."}, "search": ["the learned potential PET-MAD, with D3's dispersion, relaxed 32 placings of 2 pairs of endings, and has a work of separation of 1.47 J/m² for this one", "CuAlSe₂ ends, before relaxing and in one cell of its face, in CuAlSe₂, CuAlSe₂ at 2.0 Å", "InGaP₂ ends, before relaxing and in one cell of its face, in GaP, InP at 2.0 Å", "InGaP₂'s indices are on its ordered cell's axes, and its (100) is the (110) face of its parent zincblende"], "other_endings": ["in the same DFT with InGaP₂ ending in InP, GaP at 2.0 Å, which ranks 0.01 J/m² behind: valence offset +0.29 eV, conduction offset −0.24 eV, dipole −0.35 eV and work of separation 1.49 J/m², with a bare ionisation energy of 5.33 eV for InGaP₂ and P–Cu nearest across (its joined cell's furthest atom, of Cu, moved 0.17 Å)", "another pair of endings ties with the first, in this ranking or in the potential's alone, so its values could have come first"], "bonding": "shortest distance across 2.20 Å (P–Cu, the film's atom first); contacts within 1.17 times their covalent radii and 0.7 Å of both atoms' shortest: P–Cu 2.3 per nm² at 2.20 Å, P–Al 2.3 per nm² at 2.34 Å, Ga–Se 4.6 per nm² at 2.47–2.57 Å", "structure": {"cell_A": [[6.772, 0.0, 0.0], [-2.182, 6.411, 0.0], [0.0, 0.0, 60.48]], "symbols": "Se Cu Al Se Se Cu Al Se Se Cu Al Se Se Cu Al Se Se Cu Al Se Se Cu Al Se Se Cu Al Se Se Cu Al Se Se Cu Al Se Se Cu Al Se Se Cu Al Se Se Cu Al Se In P Ga P In P Ga P In P Ga P In P Ga P In P Ga P In P Ga P In P Ga P In P Ga P In P Ga P In P Ga P In P Ga P In P Ga P", "substrate_atoms": 48, "positions_from_the_learned_potential_A": [[3.43, 2.43, 6.99], [5.29, 3.4, 7.99], [3.07, 0.43, 8.03], [-1.09, 5.7, 7.38], [2.34, 5.48, 9.32], [2.54, 2.91, 9.13], [4.54, 6.4, 9.33], [0.11, 2.39, 9.39], [-1.07, 5.61, 11.31], [1.21, 6.39, 11.24], [-1.06, 3.22, 11.3], [3.46, 2.4, 11.32], [0.03, 2.41, 13.27], [6.77, 0.0, 13.28], [2.3, 3.21, 13.28], [2.32, 5.6, 13.29], [3.41, 2.4, 15.24], [5.68, 3.21, 15.25], [3.39, 0.0, 15.25], [-1.06, 5.62, 15.26], [2.33, 5.62, 17.21], [2.3, 3.21, 17.22], [6.77, 0.0, 17.22], [0.02, 2.4, 17.23], [-1.07, 5.6, 19.18], [3.39, 0.0, 19.19], [5.68, 3.21, 19.19], [3.42, 2.41, 19.2], [0.03, 2.41, 21.15], [6.77, 0.0, 21.16], [2.3, 3.21, 21.16], [2.32, 5.6, 21.17], [3.41, 2.4, 23.13], [5.68, 3.21, 23.13], [3.39, 0.0, 23.13], [-1.06, 5.62, 23.14], [2.32, 5.62, 25.09], [2.29, 3.21, 25.09], [6.76, 0.0, 25.09], [0.02, 2.4, 25.13], [-1.06, 5.61, 27.03], [1.22, 6.39, 27.1], [5.65, 3.22, 27.07], [3.41, 2.4, 27.07], [0.06, 2.37, 29.04], [4.62, 6.32, 29.08], [2.36, 3.23, 29.07], [2.33, 5.6, 29.06], [6.46, 0.2, 52.93], [-0.28, 2.6, 53.49], [5.68, 3.19, 51.33], [-0.99, 5.54, 51.28], [4.58, 6.39, 49.23], [-0.11, 2.48, 49.26], [5.68, 3.18, 47.22], [-0.98, 5.53, 47.22], [-2.17, 6.39, 45.19], [-0.09, 2.47, 45.19], [5.68, 3.18, 43.15], [-0.98, 5.53, 43.16], [-2.17, 6.39, 41.13], [-0.09, 2.47, 41.12], [5.68, 3.18, 39.09], [-0.98, 5.53, 39.09], [-2.17, 6.39, 37.06], [-0.09, 2.47, 37.06], [5.68, 3.2, 35.05], [-0.99, 5.54, 35.02], [-2.14, 6.37, 32.94], [-0.09, 2.46, 33.03], [5.64, 3.3, 31.12], [-1.04, 5.6, 30.84], [1.98, 3.41, 52.93], [2.01, 5.81, 53.49], [1.2, 6.39, 51.33], [3.48, 2.33, 51.28], [2.29, 3.19, 49.23], [2.19, 5.68, 49.26], [1.2, 6.39, 47.22], [3.5, 2.32, 47.22], [2.3, 3.18, 45.19], [2.21, 5.68, 45.19], [1.2, 6.39, 43.15], [3.5, 2.32, 43.16], [2.3, 3.18, 41.13], [2.21, 5.68, 41.12], [1.2, 6.39, 39.09], [3.5, 2.32, 39.09], [2.3, 3.18, 37.06], [2.21, 5.68, 37.06], [1.2, 6.4, 35.05], [3.49, 2.33, 35.02], [2.3, 3.19, 32.98], [2.23, 5.68, 33.05], [1.13, 6.36, 31.09], [3.48, 2.33, 30.91]], "relaxed_positions_A": [[3.43, 2.43, 6.99], [5.29, 3.4, 7.99], [3.07, 0.43, 8.03], [-1.09, 5.7, 7.38], [2.34, 5.48, 9.32], [2.54, 2.91, 9.13], [4.54, 6.4, 9.33], [0.11, 2.39, 9.39], [-1.07, 5.61, 11.31], [1.21, 6.39, 11.24], [-1.06, 3.22, 11.3], [3.46, 2.4, 11.32], [0.03, 2.41, 13.27], [6.77, 0.0, 13.28], [2.3, 3.21, 13.28], [2.32, 5.6, 13.29], [3.41, 2.4, 15.24], [5.68, 3.21, 15.25], [3.39, 0.0, 15.25], [-1.06, 5.62, 15.26], [2.33, 5.62, 17.21], [2.3, 3.21, 17.22], [6.77, 0.0, 17.22], [0.02, 2.4, 17.23], [-1.07, 5.6, 19.18], [3.39, 0.0, 19.19], [5.68, 3.21, 19.19], [3.42, 2.41, 19.2], [0.03, 2.41, 21.15], [6.77, 0.0, 21.16], [2.3, 3.21, 21.16], [2.32, 5.6, 21.17], [3.41, 2.4, 23.13], [5.68, 3.21, 23.13], [3.39, 0.0, 23.13], [-1.06, 5.62, 23.14], [2.32, 5.62, 25.1], [2.29, 3.21, 25.09], [6.76, -0.0, 25.09], [0.02, 2.4, 25.13], [-1.07, 5.61, 27.04], [1.21, 6.4, 27.1], [5.65, 3.22, 27.08], [3.4, 2.4, 27.07], [0.06, 2.37, 29.04], [4.62, 6.33, 29.09], [2.36, 3.23, 29.07], [2.33, 5.61, 29.06], [6.46, 0.21, 52.96], [-0.28, 2.61, 53.52], [5.68, 3.19, 51.35], [-0.99, 5.54, 51.31], [4.59, 6.39, 49.25], [-0.11, 2.48, 49.28], [5.68, 3.18, 47.24], [-0.98, 5.53, 47.25], [-2.17, 6.39, 45.21], [-0.08, 2.47, 45.21], [5.68, 3.18, 43.18], [-0.98, 5.53, 43.18], [-2.17, 6.39, 41.15], [-0.08, 2.47, 41.15], [5.68, 3.18, 39.12], [-0.98, 5.53, 39.12], [-2.17, 6.39, 37.09], [-0.08, 2.47, 37.08], [5.68, 3.2, 35.07], [-0.99, 5.54, 35.04], [-2.14, 6.36, 32.96], [-0.09, 2.46, 33.05], [5.64, 3.3, 31.12], [-1.04, 5.6, 30.85], [1.98, 3.41, 52.96], [2.02, 5.81, 53.52], [1.21, 6.39, 51.35], [3.49, 2.34, 51.31], [2.29, 3.19, 49.25], [2.19, 5.69, 49.28], [1.2, 6.39, 47.24], [3.5, 2.32, 47.25], [2.31, 3.18, 45.21], [2.21, 5.68, 45.21], [1.2, 6.39, 43.18], [3.5, 2.32, 43.18], [2.31, 3.18, 41.15], [2.21, 5.68, 41.15], [1.2, 6.39, 39.12], [3.5, 2.32, 39.12], [2.31, 3.18, 37.09], [2.21, 5.68, 37.08], [1.2, 6.39, 35.07], [3.49, 2.34, 35.03], [2.3, 3.19, 32.99], [2.23, 5.68, 33.06], [1.14, 6.36, 31.09], [3.48, 2.33, 30.91]], "largest_force_eV_per_A": 0.014}, "run_times": ["structure search with the learned potential PET-MAD and D3 (96 atoms): 313 s on 16 vCPUs (AMD EPYC).", "r²SCAN+rVV10 potentials and edges of a bulk crystal in our DFT code, 2 runs (4 to 8 atoms): 5 to 7 s each on 16 vCPUs (AMD EPYC).", "HSE06 band edges of a bulk crystal in our DFT code, 2 runs (4 to 8 atoms): 8 to 10 s each on 16 vCPUs (AMD EPYC).", "r²SCAN+rVV10 relaxation of a slab in our DFT code, 5 runs (48 to 96 atoms): 67 to 262 s each on 16 vCPUs (AMD EPYC, Intel Xeon).", "r²SCAN+rVV10 single point of a slab in our DFT code, 5 runs (48 to 96 atoms): 20 to 178 s each on 16 vCPUs (AMD EPYC)."]}